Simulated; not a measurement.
{"formula": "La3IrSn3", "space_group": "C2/m", "property": "Bader charges", "method": {"name": "r²SCAN, with Bader's analysis of the density", "program": "our DFT code", "known_error": "In our tests on over 100 crystals, our DFT code's and VASP's mean charges of an element differed by 0.01 e in the median, and by about 0.3 e at most, in perchlorates, where our DFT code's match a calculation with all the electrons."}, "notes": ["Sites are numbered by element in the order of the structure's list, and are given only where an element's atoms differ by 0.05 e or more.", "A Bader charge is not an oxidation state: in a salt it's usually smaller, and in an alloy it also counts how the atoms share the space.", "Our own script averages the atoms' charges, and gives any maximum of the density on a bond between two like atoms of a non-metal or metalloid to those atoms.", "Electrons between the atoms, as in an electride, count as an atom's unless the density has a maximum there.", "The values leave out spin–orbit coupling.", "The remaining notes are on the crystal's structure and ground state.", "r²SCAN can give a metal moments that are too large, or that the real one lacks, and can choose the wrong order."], "caution": "The crystal's structure or ground state is in some doubt; see the notes after the results.", "values": {"mean_charges_e": {"La": 1.38, "Ir": -1.65, "Sn": -0.83}, "charges_of_unlike_sites_e": {"La1": 1.44, "La2": 1.29, "La3": 1.42, "Sn1": -0.16, "Sn2": -1.26, "Sn3": -1.09}, "mean_basin_volumes_Å3": {"La": 25.2, "Ir": 28.5, "Sn": 32.3}}, "structure": {"cell": {"a": 11.689, "b": 4.666, "c": 15.626, "beta": 109.56}, "sites": [["La", "4i", 0.0203, 0, 0.3843], ["La", "4i", 0.1025, 0, 0.9223], ["La", "4i", 0.2447, 0, 0.2447], ["Ir", "4i", 0.2482, 0, 0.617], ["Sn", "4i", 0.3403, 0, 0.4676], ["Sn", "4i", 0.3839, 0, 0.9224], ["Sn", "4i", 0.4641, 0, 0.7608]], "relaxed_in": "r²SCAN", "starting_structure": "a guess, made by putting other elements into a known structure and scaling its cell"}, "ground_state": {"method": "r²SCAN", "program": "our DFT code", "energy_above_hull_meV_per_atom": 27, "magnetic_order": "antiferromagnetic", "kind_of_order_is_decided_in_this_method": false}, "notes_on_the_results": {"notes": ["The remaining notes are on the crystal's structure and ground state.", "The magnetic order is undecided, since the lowest states are too close to rank with confidence."]}, "run_times": {"this_property": ["Our DFT code, r²SCAN single point with Bader charges (28 atoms, 150 k-points, spin-polarised): 6.5 min on 16 vCPUs (Intel Xeon)."]}}